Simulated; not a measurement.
{"formula": "MgNi6Sn6", "space_group": "P6/mmm", "property": "Bader charges", "method": {"name": "r²SCAN, with Bader's analysis of the density", "program": "our DFT code", "known_error": "In our tests on over 100 crystals, our DFT code's and VASP's mean charges of an element differed by 0.01 e in the median, and by about 0.3 e at most, in perchlorates, where our DFT code's match a calculation with all the electrons."}, "notes": ["Sites are numbered by element in the order of the structure's list, and are given only where an element's atoms differ by 0.05 e or more.", "A Bader charge is not an oxidation state: in a salt it's usually smaller, and in an alloy it also counts how the atoms share the space.", "Our own script averages the atoms' charges, and gives any maximum of the density on a bond between two like atoms of a non-metal or metalloid to those atoms.", "Electrons between the atoms, as in an electride, count as an atom's unless the density has a maximum there.", "The values leave out spin–orbit coupling."], "structure": {"cell": {"a": 5.343, "c": 8.522}, "sites": [["Mg", "1a", 0, 0, 0], ["Ni", "6i", 0.5, 0, 0.2491], ["Sn", "2c", "1/3", "2/3", 0], ["Sn", "2d", "1/3", "2/3", 0.5], ["Sn", "2e", 0, 0, 0.3297]], "relaxed_in": "r²SCAN", "starting_structure": "a guess, made by putting other elements into a known structure and scaling its cell"}, "values": {"mean_charges_e": {"Mg": 1.6, "Ni": -0.31, "Sn": 0.05}, "charges_of_unlike_sites_e": {"Sn1": -0.17, "Sn2": 0.33, "Sn3": -0.02}, "mean_basin_volumes_Å3": {"Mg": 6.4, "Ni": 13.4, "Sn": 20.7}}, "ground_state": {"method": "r²SCAN", "program": "our DFT code", "energy_above_hull_meV_per_atom": 91, "magnetic_order": "none"}, "run_times": {"this_property": ["Our DFT code, r²SCAN single point with Bader charges (13 atoms, 486 k-points): 2.2 min on 4 vCPUs (Intel Xeon)."]}}